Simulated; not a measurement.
{"what": "One Ar atom of 25 eV hits a monolayer of MoS₂, along the normal, as an ion from a plasma would", "aimed_at": "a point 0.1 Å from the highest atom, which is S", "series": "Other records change one of the energy, the projectile, the angle, the aim and the surface.", "method": "Born–Oppenheimer dynamics on r²SCAN forces from plane-wave PAW DFT in VASP, at a cutoff of 400 eV, with the PAW files S_GW, Mo_sv_GW and Ar_GW, the Γ point, Gaussian smearing of 0.08 eV and no dipole correction. Our script moved the atoms by velocity Verlet, with a varying time step. The slab was relaxed in r²SCAN, to forces of 0.01 eV/Å, and starts at rest, with no thermal or zero-point motion. The Ar arrives as a neutral atom with 25 eV far from the surface, and stands for an ion that has been neutralised on its way in. Atoms over 7.1 Å to the side of the first contact have a weak friction, which takes up what would have spread sideways, unless the projectile has touched them or they're off their sites. Spin-polarised states are tried as atoms come loose. They're also tried every 70 steps while a bond is broken. If a trial's state is lower, and the atom or group that gains the moment is loose, that gets the difference back as motion, having been pulled back by too high a state. Otherwise the difference is lost. Whatever comes clear of the slab is taken out of the cell, and its energy is corrected for the rest of its way by calculating it and the slab apart. The run ends 60 fs after the last atom had 1 eV or was on its way out, or at a limit of time or steps. It goes on for up to 510 fs after the hardest collision while a halogen, or a projectile heavier than He, is driven in and most of the energy is potential, since it may then rebound. If a bond has changed, or the slab has gained or lost an atom, it's then relaxed with its back held, which is a sudden quench.", "surface": "The sheet has the bulk crystal's lattice, and hangs free. For this impact it was repeated sideways, to 2.25 times the area. The cell is Mo₃₆S₇₂, over 314 Å², and 3.1 Å thick.", "known_errors": "This is one trajectory, and no yield or mean. The first collision changes smoothly with the aim and the energy, but what leaves and what damage stays can change wholly with a shift of a few tenths of an Å, as a real surface's vibrations would bring. The surface is undamaged, where one under a plasma is soon disordered. The electrons stay in their ground state, so an ion's neutralisation energy and any heating of the electrons are left out. The usual cells' sizes and frictions were tested with the learned potential NEP89 and a ZBL repulsion, on 780 impacts of Ar at 25 to 75 eV on 13 surfaces, against cells of about 800 to 1,500 atoms, which for the amorphous ones were wider but no deeper. The projectile's fate was the same in 97%, and the energy that it kept differed by a mean 0.4% of the impact's. Where either cell lost an atom off its top, both lost as many in about 70%. The counts of broken bonds differed by 28% of their mean. The sheet has no substrate, which would stiffen it, and could catch or send back what passes through. This sort of impact hasn't been checked against measurements.", "depths": "Depths count down from the host's top, which is the highest atom of its own elements in the slab at rest, outside any loose molecule, and are negative above that. Bonds are judged by distance.", "first_atoms_near_the_line_of_flight_in_r²SCAN": [{"atom": "S", "depth_Å": 0.0, "off_the_line_by_Å": 0.1, "bonded_to": "3 Mo", "its_shortest_bond_Å": 2.4, "Bader_charge_e": -0.65}, {"atom": "Mo", "depth_Å": 1.56, "off_the_line_by_Å": 1.73, "bonded_to": "6 S", "its_shortest_bond_Å": 2.4, "Bader_charge_e": 1.29}, {"atom": "Mo", "depth_Å": 1.56, "off_the_line_by_Å": 1.87, "bonded_to": "6 S", "its_shortest_bond_Å": 2.4, "Bader_charge_e": 1.29}, {"atom": "Mo", "depth_Å": 1.56, "off_the_line_by_Å": 1.9, "bonded_to": "6 S", "its_shortest_bond_Å": 2.4, "Bader_charge_e": 1.29}], "the_hardest_collision": {"about": "The step with the greatest force on the projectile, before anything had left. Its potential energy counts from the slab at rest and the projectile far away, and is a single point in each method on r²SCAN's structures.", "fs": 25.7, "depth_Å": -1.29, "nearest_atom": "S", "distance_Å": 1.59, "r²SCAN_force_eV_per_Å": 28.8, "the_projectile's_kinetic_energy_eV": 6.95, "potential_energy_eV": {"r²SCAN": 12.48, "r²SCAN+rVV10": 12.31, "PBEsol": 11.78, "RPBE": 12.88}, "the_methods'_spread": "1.10 eV, which is 4% of the impact's energy"}, "afterwards": {"about": "The slab was relaxed in r²SCAN to forces of 0.03 eV/Å, which can leave a few tenths of an eV of strain. The lasting energy is that of this slab, and of each atom or group that was taken out, relaxed and at rest, over the untouched slab's and the free projectile's. The other methods' are single points on r²SCAN's structures. One k-point couples the damage to its periodic images, so each method's value includes +0.01 eV, by which a shifted 2×2 mesh changes r²SCAN's on the same structures. Places are given less the layer's own drift and ripples.", "lasting_energy_eV (negative is downhill)": {"r²SCAN": 5.81, "r²SCAN+rVV10": 6.04, "PBEsol": 6.39, "RPBE": 5.09}, "methods_on_its_sign": "they agree", "starting_places_with_no_like_atom_within_1_Å": "1 S", "the_furthest_moves_of_over_1_Å": ["S from -0.09 -0.03 0.00 to -0.09 -0.03 -3.18"]}, "starting_structure": {"about": "36 atoms at and beneath the first contact, relaxed in r²SCAN. All places are in Cartesian Å, with x and y from the aim, and z from the host's top. The line of flight crosses x = y = 0 at z = 0.00.", "cell": [[-19.039, 0.0, 0.0], [-9.52, -16.488, 0.0], [0.0, 0.0, 17.1]], "r²SCAN_gap_on_these_k-points_eV": 1.78, "atoms": ["S -0.09 -0.03 0.00", "S 3.08 -0.03 0.00", "S 1.49 2.71 0.00", "S 1.49 -2.78 0.00", "S -1.68 2.71 0.00", "S -1.68 -2.78 0.00", "S -3.27 -0.03 0.00", "S 4.67 2.71 0.00", "S 4.67 -2.78 0.00", "S -0.09 5.46 0.00", "S -0.09 -5.53 0.00", "S -4.85 2.71 0.00", "S -4.85 -2.78 0.00", "S 6.25 -0.03 0.00", "S 3.08 5.46 0.00", "Mo 1.49 0.88 -1.56", "Mo -0.09 -1.87 -1.56", "Mo -1.68 0.88 -1.56", "Mo 3.08 -1.87 -1.56", "Mo -0.09 3.63 -1.56", "Mo -3.27 -1.87 -1.56", "Mo 4.67 0.88 -1.56", "Mo 3.08 3.63 -1.56", "Mo 1.49 -4.61 -1.56", "Mo -3.27 3.63 -1.56", "Mo -1.68 -4.61 -1.56", "Mo -4.85 0.88 -1.56", "S -0.09 -0.03 -3.11", "S 3.08 -0.03 -3.11", "S 1.49 2.71 -3.11", "S 1.49 -2.78 -3.11", "S -1.68 2.71 -3.11", "S -1.68 -2.78 -3.11", "S -3.27 -0.03 -3.11", "S 4.67 2.71 -3.11", "S 4.67 -2.78 -3.11"]}, "run_times": ["r²SCAN relaxation in VASP (108 atoms): 1,553 s on 32 vCPUs (AMD EPYC).", "single points of a free atom or molecule in VASP, in several spin states (r²SCAN), 2 runs (1 atoms): 32 to 58 s each on 16 vCPUs (AMD EPYC, Intel Xeon).", "a leg of a r²SCAN trajectory in VASP, 9 runs (109 atoms): 2,796 to 15,002 s each on 32 vCPUs (AMD EPYC, Intel Xeon).", "single points in VASP (r²SCAN, r²SCAN+rVV10, PBEsol, RPBE), 3 runs (107 to 109 atoms): 736 to 1,070 s each on 32 vCPUs (AMD EPYC, Intel Xeon).", "single points of a free atom or molecule in VASP, in several spin states (r²SCAN, r²SCAN+rVV10, PBEsol, RPBE), 2 runs (1 atoms): 54 to 68 s each on 16 vCPUs (AMD EPYC).", "r²SCAN relaxation in VASP, after an impact (107 atoms): 3,508 s on 32 vCPUs (Intel Xeon).", "single point in VASP (r²SCAN), 2 runs (107 to 108 atoms): 1,267 to 1,769 s each on 32 vCPUs (AMD EPYC).", "r²SCAN single point in VASP, with Bader's charges by critic2 (108 atoms): 309 s on 32 vCPUs (AMD EPYC)."]}